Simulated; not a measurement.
{"property": "nucleation of a metal on a surface: a small cluster, flat against heaped", "metal": "Co", "atoms": 4, "substrate": "β-Si₃N₄(10-10) with 4.5 NH₂ and 4.5 NH per nm²", "series": ["Co clusters on β-Si₃N₄(10-10) with 4.5 NH₂ and 4.5 NH per nm², by the number of atoms", "Clusters of 4 atoms on β-Si₃N₄(10-10) with 4.5 NH₂ and 4.5 NH per nm², by the metal", "Clusters of 4 Co atoms, by the substrate"], "slab": "The slab was cut from the bulk crystal, with six planes of Si. Its lowest layers are held at the bulk's places, and their cut bonds are capped with H. Its top was annealed with the learned potential PET-MAD-S 1.6, and r²SCAN+rVV10 then chose among several forms. Its cell has 120 atoms.", "method": "Plane-wave PAW DFT, with a dipole correction, a 2×2 k-mesh and 0.03 eV of Gaussian smearing, from which the energies are extrapolated to none. r²SCAN+rVV10 (cutoff 510 eV) chose the structures. PBEsol (510 eV) and rev-vdW-DF2 (510 eV) relaxed those again wherever they give a value, with no wider search. All are on r²SCAN+rVV10's lattice. HSE06+D3(BJ) (510 eV) gives single points on r²SCAN+rVV10's structures. In the DFT code each final energy had a search for lower electronic states with collinear spins, which doesn't try every magnetic order. There is no spin–orbit, zero-point or thermal term, and no vibrations were calculated. The free atom is in each method's lowest state, which needn't be the real atom's.", "search": "The learned potentials PET-MAD-S v1.6.0 and PET-OMat-S v1.0.0 (with D3) and a third one relaxed 470 random, grown and altered starts, and any that split or came within 4.3 Å of its periodic image was dropped. r²SCAN+rVV10 at 450 eV on a 1×1 k-mesh shifted off Γ began to relax 18 of their low structures, and went on with 7, of which 3 had the full settings. A potential also chose some of the relaxations' steps, but every structure here ends on DFT's own forces (at most 0.06 eV/Å, or 0.08 in the other relaxed methods).", "definitions": "A cluster is heaped if an atom sits on top of others, or stands over 1.2 Å above one and clearly further from the slab, so an upright one counts. Any other is called flat, and can be tilted, puckered or even three-dimensional. Either may be a saddle. One under which a bond of the slab has parted counts apart, as reacted. Reactions, alloying and defects weren't searched for. But for their difference, the energies are of the lower of flat and heaped, and a positive binding is a gain.", "known_errors": "This method missed our own marks against measurements. In r²SCAN+rVV10, dimers' binding on metals had a median error of 47% (0.09 eV; always guessing the measured median gives 34%), too strong in 6 of 14, with the right sign in 10 of 11 changes over 0.1 eV. Lone atoms' binding, nearly all on metals, had a median error of 26% (0.53 eV; always guessing the measured median gives 15%), too strong in 21 of 26, with the right sign in 48 of 62 changes over 0.1 eV. Whether the flat cluster of six is the lower gave the observed wetting in 50 of 59 pairs, and wrongly said 'wets' in 9 and 'does not wet' in 0, while guessing that metals alone are wetted gets 50. No nitride, silica or passivated face was among these. A search of twice the effort from another seed, on 25 random pairs of this sort, ended over 0.1 eV lower for 8 of 129 structures and as much higher for 1 (by at most 1.2 eV, or 11% of that one's binding against free atoms). It found 6 forms that the first hadn't, and missed 3. With a denser mesh (and a metal one layer thicker) or a wider sheet, the binding per atom of 12 clusters of four against free atoms moved by at most 0.09 eV (2%). Heaped less flat moved by at most 0.11 eV (10% of its mean size), but for one case whose new search missed the lowest heap, by 2.0 eV.", "doubts": ["Some of these results are doubtful; see the notes after them."], "note": "Its flat form's atoms differ in height by 1.1 Å, so that form isn't a level layer. Its heaped form reaches 0.9 Å deeper than the flat one, into the surface or a hollow of it, and so isn't a mound on top.", "energies_eV": {"heaped less flat, for the whole cluster (positive if flat is lower)": {"r²SCAN+rVV10": -0.16, "PBEsol": -0.04, "rev-vdW-DF2": 0.02, "HSE06+D3(BJ)": -0.12}, "binding per atom, against lone adatoms": {"r²SCAN+rVV10": 1.27, "PBEsol": 2.07, "rev-vdW-DF2": 1.75, "HSE06+D3(BJ)": 0.86}, "binding of the last atom, against a lone adatom": {"r²SCAN+rVV10": 1.92, "PBEsol": 2.51, "rev-vdW-DF2": 2.56}, "energy per atom over the bulk metal": {"r²SCAN+rVV10": 2.24, "PBEsol": 2.47, "rev-vdW-DF2": 2.25}, "binding per atom, against free atoms": {"r²SCAN+rVV10": 2.65, "PBEsol": 3.35, "rev-vdW-DF2": 2.92, "HSE06+D3(BJ)": 1.92}, "binding against two clusters, of 2 and 2 atoms": {"r²SCAN+rVV10": 2.26, "PBEsol": 3.07, "rev-vdW-DF2": 2.66, "HSE06+D3(BJ)": 1.1}}, "agreement_on_the_sign": {"heaped less flat, for the whole cluster (positive if flat is lower)": "too close to tell, as a value is within 0.05 eV of zero", "binding per atom, against lone adatoms": "all 4 methods agree"}, "structures_in_r²SCAN+rVV10": {"surface_cell_ang": [[11.56, 0.0], [-1.57, 11.45]], "flat": {"shape": "three-dimensional", "raised_atoms": 0, "distances_between_neighbours_ang": [2.22, 2.22, 2.22, 2.22, 2.64, 2.93], "each_atom's_nearest_in_the_slab_ang": ["H 2.67", "N 2.04", "H 2.68, H 3.05", "N 2.05"], "heights_over_the_clean_slab's_highest_atom_but_H_ang": [1.38, 0.42, 1.37, 0.3], "largest_move_of_a_slab_atom_but_H_ang": 0.56, "bader_charge_e": -0.01, "atoms'_Hirshfeld_moments_muB": [2.2, 1.9, 2.2, 1.8], "moment_of_the_cell_muB": 8.0, "highest_filled_and_lowest_empty_level_on_the_mesh_from_the_vacuum_eV": [-3.19, -2.15], "binding_within_the_cluster_lifted_off_and_frozen_eV": 7.11, "binding_of_that_frozen_cluster_to_the_slab_eV": 3.33, "distance_to_its_periodic_image_ang": 9.6, "atoms_from_its_middle_ang": ["Co -0.98 0.88 0.51", "Co -0.98 -1.12 -0.45", "Co 1.01 -0.85 0.51", "Co 0.95 1.09 -0.57"], "nearest_slab_atoms_ang": ["N -2.31 -2.61 -0.85", "N 2.25 2.64 -0.85", "H 1.77 3.44 -0.45", "H -1.28 0.72 -2.14", "H 0.92 -1.20 -2.14", "H -1.94 -3.48 -0.45", "H -3.22 -2.37 -0.44", "H 3.11 2.45 -0.35", "N 1.43 1.70 -3.28", "H 3.66 0.25 -0.51", "H -0.42 3.84 -0.49", "Si -2.46 -2.77 -2.60", "Si 2.49 2.89 -2.60", "H -4.10 -0.51 -0.37", "H 0.03 -4.19 -0.33", "N 0.95 -1.08 -3.16", "N -0.86 -3.18 -3.09", "N -1.26 0.85 -3.16", "N -3.07 -1.25 -3.09"]}, "heaped": {"shape": "three-dimensional", "raised_atoms": 2, "distances_between_neighbours_ang": [2.21, 2.23, 2.26, 2.27, 2.39, 2.66], "each_atom's_nearest_in_the_slab_ang": ["H 2.90, H 3.17, H 3.19", "H 2.65", "N 1.99", "N 2.14, N 2.18, H 2.22, H 2.36"], "heights_over_the_clean_slab's_highest_atom_but_H_ang": [1.21, 1.13, 0.78, -0.65], "largest_move_of_a_slab_atom_but_H_ang": 0.32, "bader_charge_e": -0.01, "atoms'_Hirshfeld_moments_muB": [2.2, 2.2, 1.8, 1.8], "moment_of_the_cell_muB": 8.0, "highest_filled_and_lowest_empty_level_on_the_mesh_from_the_vacuum_eV": [-3.25, -2.15], "binding_within_the_cluster_lifted_off_and_frozen_eV": 7.13, "binding_of_that_frozen_cluster_to_the_slab_eV": 3.47, "distance_to_its_periodic_image_ang": 9.4, "atoms_from_its_middle_ang": ["Co 1.24 -0.57 0.59", "Co -0.76 1.18 0.51", "Co -0.88 -1.02 0.16", "Co 0.41 0.40 -1.27"], "nearest_slab_atoms_ang": ["N -2.08 -2.43 -0.56", "N 1.39 -0.65 -2.86", "N -0.79 1.24 -2.87", "H -1.31 1.56 -2.05", "H 1.90 -1.20 -2.16", "H -1.72 -3.33 -0.24", "H -3.03 -2.23 -0.24", "H 1.93 2.39 -0.32", "H 0.37 -3.55 -0.13", "H -3.59 -0.18 -0.11", "N 1.86 2.12 -3.05", "Si 2.44 0.57 -3.52", "Si 0.23 2.48 -3.52", "Si -2.05 -2.38 -2.33", "H 0.27 4.07 -0.31", "Si 0.46 -1.72 -3.87", "Si -1.74 0.19 -3.87"]}}, "states_in_HSE06+D3(BJ)": {"flat": {"moment_of_the_cell_muB": 8.0, "highest_filled_and_lowest_empty_level_on_the_mesh_from_the_vacuum_eV": [-3.49, -1.79]}, "heaped": {"moment_of_the_cell_muB": 8.0, "highest_filled_and_lowest_empty_level_on_the_mesh_from_the_vacuum_eV": [-3.26, -1.82]}, "clean slab": {"band_edges_from_the_vacuum_on_a_2x2_mesh_through_Gamma_eV": [-5.44, -0.76]}, "D3's_part_of_heaped_less_flat_which_can_jump_with_coordination_eV": -0.11}, "lone_adatom": {"binding_against_the_free_atom_eV": {"r²SCAN+rVV10": 1.38, "PBEsol": 1.28, "rev-vdW-DF2": 1.17, "HSE06+D3(BJ)": 1.07}, "in_r²SCAN+rVV10": {"each_atom's_nearest_in_the_slab_ang": ["N 2.03"], "heights_over_the_clean_slab's_highest_atom_but_H_ang": [0.7], "largest_move_of_a_slab_atom_but_H_ang": 0.32, "bader_charge_e": -0.03, "atoms'_Hirshfeld_moments_muB": [2.8], "moment_of_the_cell_muB": 3.0, "highest_filled_and_lowest_empty_level_on_the_mesh_from_the_vacuum_eV": [-3.72, -1.8]}}, "free_atom's_unpaired_electrons": {"r²SCAN+rVV10": 3.0, "PBEsol": 3.0, "rev-vdW-DF2": 3.0, "HSE06+D3(BJ)": 3.0}, "bulk_metal_cohesive_energy_eV": {"r²SCAN+rVV10": 4.89, "PBEsol": 5.82, "rev-vdW-DF2": 5.17}, "fcc_Co_over_the_hcp_that_is_the_reference_eV": {"r²SCAN+rVV10": -0.04, "PBEsol": 0.02, "rev-vdW-DF2": 0.02}, "clean_slab_in_r²SCAN+rVV10": {"band_edges_from_the_vacuum_on_a_2x2_mesh_through_Gamma_eV": [-4.8, -0.71]}, "other_runs": "Those of the lone adatom, the clean slab and the other references are in this pair's record of two atoms, and each smaller cluster's in its own.", "notes_on_the_results": {"doubts": ["Under the lone adatom, a slab atom over 4.5 Å away moved by 1.2 Å, so its energy may include a change of the surface itself.", "Under the flat cluster of 3, a slab atom over 4.5 Å away moved by 1.1 Å, so its energy may include a change of the surface itself.", "An atom of the flat cluster of 3 lies 0.9 Å below the slab's highest atom but H, and so in the surface or a hollow of it.", "An atom of the heaped cluster of 3 lies 0.8 Å below the slab's highest atom but H, and so in the surface or a hollow of it.", "Under the flat cluster, a slab atom over 4.5 Å away moved by 1.2 Å, so its energy may include a change of the surface itself.", "An atom of the heaped cluster lies 0.7 Å below the slab's highest atom but H, and so in the surface or a hollow of it."]}, "run_times": ["relaxations with a learned potential, and not DFT, 5 runs (124 atoms): 1 to 32 s each on one shared H100.", "search for a cluster's structures on the learned potential PET-MAD-S v1.6.0 (124 atoms): 1,259 s on 8 vCPUs (AMD EPYC).", "search for a cluster's structures on the learned potential PET-OMat-S v1.0.0 (124 atoms): 897 s on 8 vCPUs (AMD EPYC).", "r²SCAN+rVV10 points of a first look at a cluster, in the DFT code, 9 runs (124 atoms): 160 to 898 s each on 8 vCPUs (AMD EPYC 9755, Intel Xeon).", "r²SCAN+rVV10 points of a first look at a cluster (first steps chosen on PET-MAD-S v1.6.0, corrected to them), in the DFT code, 3 runs (124 atoms): 235 to 319 s each on 8 vCPUs (AMD EPYC, Intel Xeon).", "r²SCAN+rVV10 points of a first look at a cluster (first steps chosen on PET-OMat-S v1.0.0, corrected to them), in the DFT code, 6 runs (124 atoms): 161 to 571 s each on 8 vCPUs (AMD EPYC, AMD EPYC 9755).", "r²SCAN+rVV10 points that relax a cluster, in the DFT code, 4 runs (124 atoms): 220 to 3,130 s each on 8 vCPUs (AMD EPYC 9755, Intel Xeon).", "r²SCAN+rVV10 points that relax a cluster (first steps chosen on PET-OMat-S v1.0.0, corrected to them), in the DFT code, 2 runs (124 atoms): 824 to 1,125 s each on 8 vCPUs (AMD EPYC 9755).", "r²SCAN+rVV10 points that relax a cluster (first steps chosen on PET-MAD-S v1.6.0, corrected to them), in the DFT code (124 atoms): 700 s on 8 vCPUs (AMD EPYC 9755).", "r²SCAN+rVV10 points that relax a cluster, with the search for lower states, in the DFT code, 2 runs (124 atoms): 1,071 to 1,654 s each on 16 vCPUs (AMD EPYC, Intel Xeon 6975P-C).", "r²SCAN+rVV10 points that relax a cluster, with the search for lower states (first steps chosen on PET-MAD-S v1.6.0, corrected to them), in the DFT code (124 atoms): 1,353 s on 16 vCPUs (AMD EPYC).", "PBEsol points that relax a cluster, with the search for lower states, in the DFT code, 2 runs (124 atoms): 563 to 842 s each on 16 vCPUs (Intel Xeon).", "rev-vdW-DF2 points that relax a cluster, with the search for lower states, in the DFT code, 2 runs (124 atoms): 379 to 690 s each on 16 vCPUs (AMD EPYC).", "HSE06+D3(BJ) single point of a cluster on its slab, with the search for lower states, in the DFT code, 2 runs (124 atoms): 3,742 to 4,066 s each on 32 vCPUs (AMD EPYC).", "r²SCAN+rVV10 single points of a cluster lifted off its slab, with the search for lower states, in the DFT code, 2 runs (4 atoms): 345 to 384 s each on 8 vCPUs (AMD EPYC, Intel Xeon)."]}